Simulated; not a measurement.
{"series": "Thermal ALD from Cu(dmap)2 and Al(CH3CH(CH2)CH3)3", "what_changes": "the film or its face", "about": "These values are gathered from the members' own records, and the series may have further members that aren't given here. A pair of members is compared in the methods that have both. The methods disagree on it if two put it in opposite orders, each by more than any stated margin, and it's otherwise too close to tell if one is within that margin. Signs are counted likewise. A percentage is null where the mean size is within the margin. Agreement between methods doesn't show that they're right.", "quantities": [{"quantity": "the lowest temperature at which one dose of the precursor by itself leaves a C atom a nm² in broken ligands, in K", "methods_and_checks": ["Our own mean-field simulations of thermal ALD on one face of the film, every 25 °C from 50 to 650 °C, with rate constants from plane-wave DFT: rev-vdW-DF2's structures and vibrations, and each functional's single points. Doses are 10 Pa of the precursor for 2 s and 100 Pa of each co-reactant for 10 s. optB88-vdW is close kin to rev-vdW-DF2, and RPBE has no dispersion, which can give a molecule a false barrier to landing. The model has only the film's own surface and buries free carbon only where a quantity says so, so it can miss the decomposition that ends a real window. It assumes that by-products never return, so that an uphill cycle can run, that a dose of Si or B limits itself, and that just one layer of a compound film can react in a cycle, and mixes freely. It also assumes that H and a co-reactant's own species don't crowd the precursor's, though in DFT's layers they do. Many windows rest on that, so a note gives rev-vdW-DF2's value with shared crowding where it differs. Each cycle has its own list of steps, whose choice can change a carbon-bearing precursor's growth hundreds of times, and decide whether there is any. A full layer can jam, since a step's products need their whole size in it, which can give a false lack of growth. Growth can be very sensitive to those sizes: making one residue 7% smaller cut one cycle's a hundredfold, and giving fragments that differ only in H their own sizes, in place of one, moved some onsets by over 200 K, in several functionals alike. Growth counts as the film's where it's near its composition, the precursor doesn't go on depositing with its residues, and no one foreign solid stays favoured, with over one atom a nm² of its foreign elements on the face, through all the doses (in unlimited growth, the precursor's) of the last cycle, or of most of the last ones where they swing. One usually is after some dose, so a real film may be impure. Growth doesn't count as self-limited where a longer dose of the precursor, or of a co-reactant with Al or Zn, was found to raise the deposit steeply, to several layers. All four functionals put every checked deposition from a halide, a carbonyl or RuO4 too far uphill, by about half of its enthalpy's mean size, so a lack of growth, or etching, may be false even where they agree. This model missed our pass mark against published processes (70% of each outcome right, and temperatures within 50 K, better than guessing their median and 75% in order). So did an earlier version, whose cases guided its changes. It ran at its own doses, on flat faces, and is fitted to no case, but wasn't built blind to any. Growth counted, self-limited or not, at any temperature that the paper tried, unless one foreign solid stayed favoured. The figures are rev-vdW-DF2's. Its new cases are too few for a pass. Of 6 processes that grew the metal, it grew it in 3, but all of those are just old cases with one more dose. In 6 that grew an oxide or a nitride, it grew no metal, but nothing else either. For 7 precursors, its temperatures of decomposition were a mean 219 K from the published ones (42% of the absolute temperature; +162 K with its sign), or 120 K (23%; +40 K) if their carbon can become graphite, against 85 K for guessing their median. Many of the published ones are only upper bounds, and one is disputed. On the old cases, which are no test of the changes, it grew the metal in 19 of the 24 that did (RPBE in 4, and rev-vdW-DF2 in 2 if every adsorbate crowds every other), and wrongly in 3 of the 11 that didn't. It was off by 78 K (16%; +58 K) in 18 lowest reported temperatures of growth, against 47 K for guessing, and by 267 K (50%; +255 K) in 8 of decomposition, or 126 K (24%; +37 K) with graphite, against 86 K. Temperatures outside 50 to 650 °C count as those ends, and without graphite 9 of the 15 precursors didn't decompose below 650 °C. Most of the processes that grew the metal burn the ligands of Ru, Rh or Ir, and none confirms the model's growth from a chloride, or of a silicide or an aluminide. The model also missed our pass mark on published processes for Co, Cu, Ni, Pt, W and four nitrides, with no silicide or aluminide among them. They were listed beforehand, but the model was then changed after runs on closely related cycles, and a few weren't calculated. In rev-vdW-DF2 it grew the metal in 13 of 15 that did (7 if every adsorbate crowds every other, and 4 in RPBE), though two of those were only a Cu precursor's own decomposition. The count stayed at 13 until more of nitrogen's steps were added, which made it 14, but that came after these results had been seen, so the gain is no test. It grew the metal in just 2 of 12 more that had been set aside as poorer tests. It grew a conducting nitride in 2 of 10 that did, and only from 450 °C. Of 28 that gave an oxide, another nitride or nothing, it wrongly grew the conductor in 11 (4 with that crowding), and nothing in 14. With O₂ or O₃ as the only co-reactant, all 12 processes of Co, Cu, Ni and W really gave oxides, but it gave the metal in 7. It was off by a mean 122 K (23% of the absolute temperature; +89 K with its sign) in 11 lowest reported temperatures of growth, most of all on the nitrides, against 79 K for guessing their median. In 11 temperatures of decomposition, many only bounds and none on Cu or Ni, it was off by 264 K (51%; +264 K), or 135 K (26%; +84 K) with graphite, against 66 K. Those figures count as 650 °C the 2 that didn't grow below that, and the 7 that didn't decompose (1 with graphite)."], "members": [{"member": "η₂-CuAl(001)", "note": "None up to 923 K in RPBE. With shared crowding, 573 K. Any metal from the precursor by itself grows at this compound face's rates, though it would soon cover the face, so such growth may be false. As the precursor lands, a ligand already lets go of much of its hold on the metal, so its binding includes that, and its first barriers aren't those of the whole molecule. Whether a search finds such a form is partly chance, and can make similar precursors' binding differ by over 2 eV. The precursor's carbon has no sink in the model's main runs, so any that stays shuts the face, and limits the growth by assumption. A lack of deposition by the precursor alone, or a window's upper end, is therefore no sign that it's stable. In the other limit, if its carbon can also become graphite with no barrier, which may be too easy, the precursor alone first goes on depositing at 175 °C in rev-vdW-DF2. Only bare C atoms and chains become graphite, so any other fragments can jam the face, and delay that by over 100 K. Near or below the simulated amounts of O*, DFT's layers rebuild the face or react, so their saturation is unsure, and a real face may go on reacting.", "rev-vdW-DF2": 523.0, "r²SCAN+rVV10": 523.0, "optB88-vdW": 523.0}, {"member": "θ-CuAl₂(001)", "note": "Perhaps lower in RPBE. With shared crowding, 398 K. As the precursor lands, a ligand already lets go of much of its hold on the metal, so its binding includes that, and its first barriers aren't those of the whole molecule. Whether a search finds such a form is partly chance, and can make similar precursors' binding differ by over 2 eV. The precursor's carbon has no sink in the model's main runs, so any that stays shuts the face, and limits the growth by assumption. A lack of deposition by the precursor alone, or a window's upper end, is therefore no sign that it's stable. In the other limit, if its carbon can also become graphite with no barrier, which may be too easy, the precursor alone still stops up to 650 °C in rev-vdW-DF2. Other residues, or fragments that don't reach bare C, can still shut the face, so that is no sign of stability either. Near or below the simulated amounts of Cu*, dmap* and O*, DFT's layers rebuild the face or react, so their saturation is unsure, and a real face may go on reacting.", "rev-vdW-DF2": 423.0, "r²SCAN+rVV10": 423.0, "optB88-vdW": 448.0, "RPBE": 323.0}, {"member": "θ-CuAl₂(101)", "note": "None up to 923 K in RPBE. With shared crowding, none. As the precursor lands, a ligand already lets go of much of its hold on the metal, so its binding includes that, and its first barriers aren't those of the whole molecule. Whether a search finds such a form is partly chance, and can make similar precursors' binding differ by over 2 eV. The precursor's carbon has no sink in the model's main runs, so any that stays shuts the face, and limits the growth by assumption. A lack of deposition by the precursor alone, or a window's upper end, is therefore no sign that it's stable. In the other limit, if its carbon can also become graphite with no barrier, which may be too easy, the precursor alone still stops up to 650 °C in rev-vdW-DF2. Other residues, or fragments that don't reach bare C, can still shut the face, so that is no sign of stability either. Near or below the simulated amounts of Cu*, dmap* and O*, DFT's layers rebuild the face or react, so their saturation is unsure, and a real face may go on reacting.", "rev-vdW-DF2": 423.0, "r²SCAN+rVV10": 423.0, "optB88-vdW": 398.0}], "agreement": {"margin": 25.0, "all methods but RPBE": {"on_each_member's_sign": {"agree": 3, "disagree": 0}, "on_each_pair's_order": {"agree": 2, "disagree": 0, "too_close_to_tell": 1}}, "all methods": {"on_each_member's_sign": {"agree": 3, "disagree": 0}, "on_each_pair's_order": {"agree": 2, "disagree": 0, "too_close_to_tell": 1}}, "r²SCAN+rVV10 against rev-vdW-DF2": {"on_each_member's_sign": {"agree": 3, "disagree": 0}, "on_each_pair's_order": {"agree": 2, "disagree": 0, "too_close_to_tell": 1}, "mean_difference": 0.0, "mean_absolute_difference_as_percent_of_the_mean_size": 0.0, "mean_absolute_difference_in_changes_between_members_as_percent_of_their_mean_size": 0.0}, "optB88-vdW against rev-vdW-DF2": {"on_each_member's_sign": {"agree": 3, "disagree": 0}, "on_each_pair's_order": {"agree": 2, "disagree": 0, "too_close_to_tell": 1}, "mean_difference": 0.0, "mean_absolute_difference_as_percent_of_the_mean_size": 3.7, "mean_absolute_difference_in_changes_between_members_as_percent_of_their_mean_size": 50.0}}}, {"quantity": "the width of the film's window of self-limited growth up to 400 °C, in K (25 for each temperature in it)", "methods_and_checks": ["Our own mean-field simulations of thermal ALD on one face of the film, every 25 °C from 50 to 650 °C, with rate constants from plane-wave DFT: rev-vdW-DF2's structures and vibrations, and each functional's single points. Doses are 10 Pa of the precursor for 2 s and 100 Pa of each co-reactant for 10 s. optB88-vdW is close kin to rev-vdW-DF2, and RPBE has no dispersion, which can give a molecule a false barrier to landing. The model has only the film's own surface and buries free carbon only where a quantity says so, so it can miss the decomposition that ends a real window. It assumes that by-products never return, so that an uphill cycle can run, that a dose of Si or B limits itself, and that just one layer of a compound film can react in a cycle, and mixes freely. It also assumes that H and a co-reactant's own species don't crowd the precursor's, though in DFT's layers they do. Many windows rest on that, so a note gives rev-vdW-DF2's value with shared crowding where it differs. Each cycle has its own list of steps, whose choice can change a carbon-bearing precursor's growth hundreds of times, and decide whether there is any. A full layer can jam, since a step's products need their whole size in it, which can give a false lack of growth. Growth can be very sensitive to those sizes: making one residue 7% smaller cut one cycle's a hundredfold, and giving fragments that differ only in H their own sizes, in place of one, moved some onsets by over 200 K, in several functionals alike. Growth counts as the film's where it's near its composition, the precursor doesn't go on depositing with its residues, and no one foreign solid stays favoured, with over one atom a nm² of its foreign elements on the face, through all the doses (in unlimited growth, the precursor's) of the last cycle, or of most of the last ones where they swing. One usually is after some dose, so a real film may be impure. Growth doesn't count as self-limited where a longer dose of the precursor, or of a co-reactant with Al or Zn, was found to raise the deposit steeply, to several layers. All four functionals put every checked deposition from a halide, a carbonyl or RuO4 too far uphill, by about half of its enthalpy's mean size, so a lack of growth, or etching, may be false even where they agree. This model missed our pass mark against published processes (70% of each outcome right, and temperatures within 50 K, better than guessing their median and 75% in order). So did an earlier version, whose cases guided its changes. It ran at its own doses, on flat faces, and is fitted to no case, but wasn't built blind to any. Growth counted, self-limited or not, at any temperature that the paper tried, unless one foreign solid stayed favoured. The figures are rev-vdW-DF2's. Its new cases are too few for a pass. Of 6 processes that grew the metal, it grew it in 3, but all of those are just old cases with one more dose. In 6 that grew an oxide or a nitride, it grew no metal, but nothing else either. For 7 precursors, its temperatures of decomposition were a mean 219 K from the published ones (42% of the absolute temperature; +162 K with its sign), or 120 K (23%; +40 K) if their carbon can become graphite, against 85 K for guessing their median. Many of the published ones are only upper bounds, and one is disputed. On the old cases, which are no test of the changes, it grew the metal in 19 of the 24 that did (RPBE in 4, and rev-vdW-DF2 in 2 if every adsorbate crowds every other), and wrongly in 3 of the 11 that didn't. It was off by 78 K (16%; +58 K) in 18 lowest reported temperatures of growth, against 47 K for guessing, and by 267 K (50%; +255 K) in 8 of decomposition, or 126 K (24%; +37 K) with graphite, against 86 K. Temperatures outside 50 to 650 °C count as those ends, and without graphite 9 of the 15 precursors didn't decompose below 650 °C. Most of the processes that grew the metal burn the ligands of Ru, Rh or Ir, and none confirms the model's growth from a chloride, or of a silicide or an aluminide. The model also missed our pass mark on published processes for Co, Cu, Ni, Pt, W and four nitrides, with no silicide or aluminide among them. They were listed beforehand, but the model was then changed after runs on closely related cycles, and a few weren't calculated. In rev-vdW-DF2 it grew the metal in 13 of 15 that did (7 if every adsorbate crowds every other, and 4 in RPBE), though two of those were only a Cu precursor's own decomposition. The count stayed at 13 until more of nitrogen's steps were added, which made it 14, but that came after these results had been seen, so the gain is no test. It grew the metal in just 2 of 12 more that had been set aside as poorer tests. It grew a conducting nitride in 2 of 10 that did, and only from 450 °C. Of 28 that gave an oxide, another nitride or nothing, it wrongly grew the conductor in 11 (4 with that crowding), and nothing in 14. With O₂ or O₃ as the only co-reactant, all 12 processes of Co, Cu, Ni and W really gave oxides, but it gave the metal in 7. It was off by a mean 122 K (23% of the absolute temperature; +89 K with its sign) in 11 lowest reported temperatures of growth, most of all on the nitrides, against 79 K for guessing their median. In 11 temperatures of decomposition, many only bounds and none on Cu or Ni, it was off by 264 K (51%; +264 K), or 135 K (26%; +84 K) with graphite, against 66 K. Those figures count as 650 °C the 2 that didn't grow below that, and the 7 that didn't decompose (1 with graphite)."], "members": [{"member": "η₂-CuAl(001)", "note": "Any metal from the precursor by itself grows at this compound face's rates, though it would soon cover the face, so such growth may be false. As the precursor lands, a ligand already lets go of much of its hold on the metal, so its binding includes that, and its first barriers aren't those of the whole molecule. Whether a search finds such a form is partly chance, and can make similar precursors' binding differ by over 2 eV. The precursor's carbon has no sink in the model's main runs, so any that stays shuts the face, and limits the growth by assumption. A lack of deposition by the precursor alone, or a window's upper end, is therefore no sign that it's stable. In the other limit, if its carbon can also become graphite with no barrier, which may be too easy, the precursor alone first goes on depositing at 175 °C in rev-vdW-DF2. Only bare C atoms and chains become graphite, so any other fragments can jam the face, and delay that by over 100 K. At 200 °C in optB88-vdW the cycles don't settle, but swing, and their mean is given. Such swings need the model's uniform layer, and may not be real. In rev-vdW-DF2 at 250 to 300 °C a dose converts or removes nearly all of the main solid in the one layer within reach, so with a deeper reach it might go on. Near or below the simulated amounts of O*, DFT's layers rebuild the face or react, so their saturation is unsure, and a real face may go on reacting.", "rev-vdW-DF2": 0.0, "r²SCAN+rVV10": 0.0, "optB88-vdW": 0.0, "RPBE": 0.0}, {"member": "θ-CuAl₂(001)", "note": "As the precursor lands, a ligand already lets go of much of its hold on the metal, so its binding includes that, and its first barriers aren't those of the whole molecule. Whether a search finds such a form is partly chance, and can make similar precursors' binding differ by over 2 eV. The precursor's carbon has no sink in the model's main runs, so any that stays shuts the face, and limits the growth by assumption. A lack of deposition by the precursor alone, or a window's upper end, is therefore no sign that it's stable. In the other limit, if its carbon can also become graphite with no barrier, which may be too easy, the precursor alone still stops up to 650 °C in rev-vdW-DF2. Other residues, or fragments that don't reach bare C, can still shut the face, so that is no sign of stability either. Near or below the simulated amounts of Cu*, dmap* and O*, DFT's layers rebuild the face or react, so their saturation is unsure, and a real face may go on reacting.", "rev-vdW-DF2": 0.0, "r²SCAN+rVV10": 0.0, "optB88-vdW": 0.0, "RPBE": 0.0}, {"member": "θ-CuAl₂(101)", "note": "As the precursor lands, a ligand already lets go of much of its hold on the metal, so its binding includes that, and its first barriers aren't those of the whole molecule. Whether a search finds such a form is partly chance, and can make similar precursors' binding differ by over 2 eV. The precursor's carbon has no sink in the model's main runs, so any that stays shuts the face, and limits the growth by assumption. A lack of deposition by the precursor alone, or a window's upper end, is therefore no sign that it's stable. In the other limit, if its carbon can also become graphite with no barrier, which may be too easy, the precursor alone still stops up to 650 °C in rev-vdW-DF2. Other residues, or fragments that don't reach bare C, can still shut the face, so that is no sign of stability either. Near or below the simulated amounts of Cu*, dmap* and O*, DFT's layers rebuild the face or react, so their saturation is unsure, and a real face may go on reacting.", "rev-vdW-DF2": 0.0, "r²SCAN+rVV10": 0.0, "optB88-vdW": 0.0, "RPBE": 0.0}], "agreement": {"margin": 25.0, "all methods but RPBE": {"on_each_member's_sign": {"agree": 0, "disagree": 0, "too_close_to_tell": 3}, "on_each_pair's_order": {"agree": 0, "disagree": 0, "too_close_to_tell": 3}}, "all methods": {"on_each_member's_sign": {"agree": 0, "disagree": 0, "too_close_to_tell": 3}, "on_each_pair's_order": {"agree": 0, "disagree": 0, "too_close_to_tell": 3}}, "r²SCAN+rVV10 against rev-vdW-DF2": {"on_each_member's_sign": {"agree": 0, "disagree": 0, "too_close_to_tell": 3}, "on_each_pair's_order": {"agree": 0, "disagree": 0, "too_close_to_tell": 3}, "mean_difference": 0.0, "mean_absolute_difference_as_percent_of_the_mean_size": null, "mean_absolute_difference_in_changes_between_members_as_percent_of_their_mean_size": null}, "optB88-vdW against rev-vdW-DF2": {"on_each_member's_sign": {"agree": 0, "disagree": 0, "too_close_to_tell": 3}, "on_each_pair's_order": {"agree": 0, "disagree": 0, "too_close_to_tell": 3}, "mean_difference": 0.0, "mean_absolute_difference_as_percent_of_the_mean_size": null, "mean_absolute_difference_in_changes_between_members_as_percent_of_their_mean_size": null}, "RPBE against rev-vdW-DF2": {"on_each_member's_sign": {"agree": 0, "disagree": 0, "too_close_to_tell": 3}, "on_each_pair's_order": {"agree": 0, "disagree": 0, "too_close_to_tell": 3}, "mean_difference": 0.0, "mean_absolute_difference_as_percent_of_the_mean_size": null, "mean_absolute_difference_in_changes_between_members_as_percent_of_their_mean_size": null}}}]}